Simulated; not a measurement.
{"material": "amorphous Si₆₈Ta₃₂ oxide", "family": "silicate, aluminate and oxynitride glasses", "design": {"Al": 0, "Mg": 0, "Sr": 0, "La": 0, "Y": 0, "Sc": 0, "Ta": 32, "Ti": 0, "nitrogen": 0}, "nominal_atomic_percent": {"Si": 21.52, "Ta": 10.13, "O": 68.35}, "method": "One small cell of this glass, which a learned potential quenched from the melt. r²SCAN in the DFT code relaxed the atoms without spin, in a cell whose volume the potential had set, and HSE06 was run on the result. A gap lies between a cell's highest filled and lowest empty levels at Γ, so tail and defect states count. The formation energy is from the elements' crystals and O₂ and N₂ molecules, with no correction. The quench is many orders of magnitude faster than any real melt's, and the glass has no hydrogen or pores, so a deposited film may be denser or lighter. This composition may crystallise or unmix when it is really melted.", "check_against_measurements": "None of these values has been checked against measurements.", "atoms_in_the_cell": {"O": 54, "Si": 17, "Ta": 8}, "shows_crystalline_order": false, "formation_energy_ev_per_atom": -2.932, "r2scan_gap_ev": 4.453, "hse06_gap_ev": 5.626, "relaxation": {"converged": true, "steps": 7, "energy_change_ev": -0.185, "largest_force_left_ev_per_angstrom": 0.057}, "structure_from_the_learned_potential": {"cubic_cell_side_angstrom": 10.741, "positions_angstrom": {"O": [[8.42, 9.94, 2.305], [10.098, 6.853, 5.068], [4.631, 1.335, 7.43], [6.816, 1.596, 9.311], [8.418, 0.161, 7.794], [9.31, 9.055, 9.416], [2.664, 10.289, 5.89], [0.835, 8.557, 6.337], [3.612, 2.76, 2.535], [9.849, 9.517, 4.532], [7.444, 5.727, 4.869], [7.152, 9.803, 0.068], [6.944, 8.72, 8.207], [2.41, 5.173, 3.993], [0.563, 2.077, 1.977], [2.477, 0.351, 2.33], [7.788, 5.189, 8.027], [10.199, 3.819, 3.586], [5.411, 6.428, 8.012], [9.182, 0.889, 10.245], [5.607, 3.812, 7.278], [10.189, 4.849, 8.923], [2.003, 1.589, 8.008], [5.68, 7.723, 3.895], [4.815, 10.551, 1.11], [3.783, 2.368, 9.8], [9.66, 7.995, 0.921], [9.056, 8.48, 6.832], [4.807, 10.15, 3.826], [9.581, 4.397, 6.3], [7.37, 3.555, 3.813], [5.685, 7.979, 1.211], [1.464, 3.506, 9.85], [1.729, 0.991, 10.594], [8.905, 2.708, 8.234], [8.386, 1.104, 4.064], [5.838, 4.279, 9.637], [0.898, 6.041, 0.02], [2.779, 7.753, 4.816], [8.637, 2.485, 1.868], [6.145, 1.625, 2.586], [0.095, 10.315, 1.239], [2.29, 2.944, 5.671], [5.008, 4.45, 4.626], [3.687, 6.869, 2.47], [6.058, 5.623, 2.538], [4.804, 9.05, 9.693], [9.216, 5.948, 2.715], [1.128, 7.127, 2.782], [7.28, 9.605, 4.686], [4.131, 1.655, 4.722], [10.295, 4.255, 0.894], [3.214, 8.234, 7.458], [5.272, 8.995, 6.18]], "Si": [[8.394, 1.332, 8.919], [10.106, 3.123, 2.116], [1.213, 0.707, 1.367], [0.371, 4.608, 10.204], [2.513, 6.748, 3.569], [7.591, 2.115, 3.065], [5.297, 7.076, 2.471], [2.194, 2.089, 9.54], [6.193, 5.034, 8.225], [5.634, 9.372, 0.341], [2.413, 8.672, 6.126], [9.119, 4.267, 7.851], [10.137, 8.376, 5.669], [5.755, 9.137, 4.652], [8.455, 9.281, 8.079], [8.521, 10.217, 3.874], [6.417, 4.871, 3.941]], "Ta": [[9.079, 9.879, 0.453], [5.119, 8.291, 7.955], [4.341, 0.824, 2.668], [10.552, 6.58, 1.558], [3.081, 1.305, 6.385], [5.334, 2.572, 8.774], [3.414, 3.538, 4.215], [9.269, 5.245, 4.581]]}}, "structure_relaxed_by_dft": {"cubic_cell_side_angstrom": 10.741, "positions_angstrom": {"O": [[8.476, 10.066, 2.287], [10.102, 6.807, 5.067], [4.611, 1.429, 7.357], [6.749, 1.465, 9.284], [8.422, 0.102, 7.775], [9.338, 9.033, 9.414], [2.605, 10.301, 5.902], [0.8, 8.547, 6.369], [3.621, 2.775, 2.507], [9.837, 9.485, 4.534], [7.435, 5.745, 4.884], [7.192, 9.755, 0.065], [6.952, 8.661, 8.224], [2.44, 5.205, 3.952], [0.587, 2.082, 1.926], [2.505, 0.356, 2.311], [7.793, 5.229, 8.035], [10.261, 3.825, 3.575], [5.383, 6.42, 8.093], [9.147, 0.872, 10.22], [5.629, 3.84, 7.3], [10.16, 4.752, 8.92], [2.023, 1.639, 8.001], [5.657, 7.689, 3.986], [4.884, 10.613, 1.104], [3.8, 2.411, 9.774], [9.615, 7.98, 0.962], [9.025, 8.418, 6.818], [4.798, 10.096, 3.797], [9.516, 4.364, 6.295], [7.477, 3.62, 3.798], [5.7, 8.037, 1.291], [1.468, 3.512, 9.895], [1.79, 0.991, 10.573], [8.762, 2.69, 8.216], [8.429, 1.126, 4.127], [5.921, 4.242, 9.652], [0.82, 6.073, 10.712], [2.713, 7.781, 4.803], [8.67, 2.455, 1.893], [6.172, 1.63, 2.694], [0.136, 10.317, 1.159], [2.297, 2.968, 5.648], [5.045, 4.377, 4.606], [3.677, 6.94, 2.471], [6.038, 5.649, 2.555], [4.832, 9.024, 9.723], [9.176, 5.943, 2.725], [1.1, 7.122, 2.745], [7.275, 9.618, 4.642], [4.065, 1.636, 4.653], [10.291, 4.287, 0.916], [3.225, 8.223, 7.429], [5.299, 9.058, 6.225]], "Si": [[8.339, 1.279, 8.886], [10.129, 3.121, 2.114], [1.254, 0.71, 1.336], [0.361, 4.611, 10.206], [2.488, 6.782, 3.546], [7.635, 2.12, 3.106], [5.284, 7.108, 2.526], [2.214, 2.119, 9.537], [6.212, 5.043, 8.258], [5.662, 9.387, 0.367], [2.378, 8.684, 6.13], [9.069, 4.236, 7.845], [10.118, 8.338, 5.661], [5.754, 9.14, 4.689], [8.458, 9.23, 8.081], [8.542, 10.243, 3.875], [6.428, 4.881, 3.935]], "Ta": [[9.114, 9.879, 0.431], [5.114, 8.277, 7.991], [4.361, 0.822, 2.693], [10.507, 6.557, 1.559], [3.05, 1.331, 6.361], [5.361, 2.582, 8.773], [3.41, 3.547, 4.171], [9.248, 5.203, 4.569]]}}, "run_times": ["a learned potential's quench at 7 K/ps in LAMMPS, 4 melts to a run, 4 runs (398 atoms): 3,647 to 3,744 s each on 4 vCPUs (AMD EPYC).", "a learned potential's quench of 6 small cells in LAMMPS (79 atoms): 218 s on 4 vCPUs (AMD EPYC).", "r²SCAN relaxation, 6 runs (79 atoms): 24 to 43 s each on 16 vCPUs (AMD EPYC, Intel Xeon).", "r²SCAN single point, 6 runs (79 atoms): 5 to 11 s each on 16 vCPUs (AMD EPYC).", "HSE06 single point, 6 runs (79 atoms): 13 to 41 s each on 16 vCPUs (AMD EPYC, Intel Xeon)."]}